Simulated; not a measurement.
{"property": "ideal tensile strength", "host": "W", "host_structure": "bcc", "load": "tension along [1 0 0]", "guest": "Sb on 1 of 16 W sites", "cell": "W15Sb", "series": ["The ideal strength of bcc W in tension along [1 0 0], with a guest on 1 of 16 W sites", "The ideal strength of bcc W in tension along [1 0 0], by its share of Sb on W sites"], "definition": "The crystal is stretched along [1 0 0], which is z, with its atoms and the other five stresses relaxed. The x axis is along [0 1 0]. The guests form an ordered, neutral superlattice, whether or not so much would dissolve. Its planes of guests can set the peak, so a random solution's strength may be quite different. The ideal strength is the first peak of the true stress against the engineering strain, along a path that keeps the cell's periodicity and the symmetry that the load leaves. It is an upper bound for a crystal with no defects, and real ones usually fail far below it.", "method": "r²SCAN, PBEsol and RPBE each relaxed the crystal and followed its own path, in VASP 6.6.1 (a patched build), in a cell of 16 atoms with 432 k-points and Methfessel–Paxton smearing of 0.2 eV. All values are from plane waves to 600 eV and the PAW datasets W_sv_GW and Sb_d_GW. Stresses were corrected for the basis's Pulay stress. An optimiser of ours relaxed whatever the load's symmetry leaves free, until what was left should change the stress by about 1% or 0.02 GPa, though a point, even the peak, can be some 6% high where the crystal is about to give way. The highest point was then nudged, within that symmetry, and relaxed again more tightly. A fall of under 2% or 0.12 GPa isn't counted as a peak. The peak is the highest calculated point, so its strain can be off by half a step, and its stress can be about 2% low. The runs had no spin, and at the highest stress a start from parallel moments found no lower state. With no load, the cell was also relaxed from a shake, which found nothing over 0.015 eV lower. The pure host's path, on its own usual k-mesh, was tested near its highest stress, and further back if it was unstable there. The test took the phonons by finite displacements (Phonopy), at the 32 wavevectors of a supercell of 32 atoms with 216 k-points, and long waves in every direction from the elastic constants under that stress. It misses instabilities at other wavevectors, and any that has healed by that strain. Wavevectors are in the conventional cell's reciprocal vectors. There is no spin–orbit coupling, zero-point motion or temperature.", "known_errors": "Values of this sort haven't been checked against measurements. In a sample of cases, a finer k-mesh with less smearing moved most peaks by under 1%, but several metals' by up to 7%. Where a curve pauses, the mesh can also decide whether that pause counts as the first peak, and so change the value severalfold. Single points in a second code, our DFT code, on the same structures gave most peak stresses within 2%, and all over 1 GPa within 6%. A metal's first slope is less certain than its peak. In tests of a metal with a guest, the finer mesh moved changes from the pure host of under 20% by up to 2 percentage points, so a smaller change means little.", "peak_stress_GPa": {"r2SCAN": 25.1, "PBEsol": 22.8, "RPBE": 20.8}, "agreement": "The methods span 4.3 GPa, or 19% of their mean size.", "strain_at_the_peak_percent": {"r2SCAN": 15.0, "PBEsol": 13.9, "RPBE": 15.0}, "how_the_path_ends": {"r2SCAN, PBEsol and RPBE": "The stress passes through a smooth peak."}, "earlier_instability": "Whether a distortion that the path forbids sets in earlier wasn't tested. In r²SCAN, in the pure host, no tested phonon or long wave is clearly unstable at a strain of 12.5%, where the stress is 96% of its highest.", "pure_host_peak_stress_on_the_same_k_points_GPa": {"r2SCAN": 32.3, "PBEsol": 29.8, "RPBE": 27.4}, "change_from_the_pure_host_percent": {"r2SCAN": -22.3, "PBEsol": -23.7, "RPBE": -24.0}, "agreement_on_the_change": "The methods agree on the sign. They span 1.7 percentage points, or 7% of their mean size.", "unstrained_crystal": {"space_group": "Pm-3m (221)", "conventional_cell_to_which_the_indices_refer_as_a_mean_over_the_supercell": {"r2SCAN": {"a_ang": 3.18}, "PBEsol": {"a_ang": 3.167}, "RPBE": {"a_ang": 3.21}}, "volume_that_the_guest_adds_good_to_about_1_r2SCAN_ang3": 3.0, "structure_r2SCAN": {"cell_ang": [[0.0, 6.359, 0.0], [6.359, 0.0, 0.0], [0.0, 0.0, -6.359]], "atoms_ang": ["W 1.615 4.744 -4.744", "W 4.744 1.615 -4.744", "W 0.000 0.000 -3.180", "W 1.615 1.615 -1.615", "W 3.180 0.000 0.000", "W 0.000 3.180 0.000", "W 1.615 1.615 -4.744", "W 3.180 3.180 -3.180", "W 4.744 1.615 -1.615", "W 1.615 4.744 -1.615", "W 3.180 3.180 0.000", "W 4.744 4.744 -4.744", "W 0.000 3.180 -3.180", "W 3.180 0.000 -3.180", "W 4.744 4.744 -1.615", "Sb 0.000 0.000 0.000"]}}, "path_r2SCAN": {"columns": ["strain_percent", "stress_GPa", "energy_meV_per_atom", "volume_change_percent", "strain_along_x_percent", "strain_along_y_percent", "the_W–W_bond_that_stretches_most_ang"], "rows": ["0.0 | -0.01 | 0.0 | 0.0 | 0.0 | 0.0 | 3.229", "1.0 | 3.33 | 1.7 | 0.4 | -0.3 | -0.3 | 3.265", "2.5 | 7.85 | 10.1 | 0.9 | -0.8 | -0.8 | 3.318", "5.0 | 14.3 | 37.5 | 1.8 | -1.5 | -1.5 | 3.408", "7.5 | 19.3 | 78.2 | 2.7 | -2.3 | -2.3 | 3.501", "10.0 | 22.6 | 128.3 | 3.3 | -3.1 | -3.1 | 3.594", "12.5 | 24.4 | 183.3 | 3.9 | -3.9 | -3.9 | 3.69", "15.0 | 25.1 | 240.4 | 4.3 | -4.8 | -4.8 | 3.784", "17.5 | 24.2 | 296.4 | 4.4 | -5.7 | -5.7 | 3.864"]}, "path_PBEsol_strain_percent_and_stress_GPa": "0.0 -0.01; 1.0 3.14; 2.5 7.45; 5.0 13.6; 7.5 18.2; 10.0 21.4; 12.5 22.6; 13.9 22.8; 15.0 22.7; 16.2 22.2; 17.5 20.7", "path_RPBE_strain_percent_and_stress_GPa": "0.0 -0.01; 1.0 2.86; 2.5 6.81; 5.0 12.4; 7.5 16.5; 10.0 19.3; 12.5 20.6; 15.0 20.8; 16.2 20.6; 17.5 19.6", "at_the_highest_stress_r2SCAN": {"space_group": "P4/mmm (123)", "stresses_xx_yy_zz_yz_xz_xy_GPa_tension_positive": [-0.01, -0.01, 25.1, 0.0, 0.0, 0.0], "bonds_in_the_cell_with_their_lengths_unstrained_and_here_ang": ["4 W–W: 3.23 to 3.78", "2 W–Sb: 3.18 to 3.66", "6 W–W: 3.18 to 3.66", "4 W–W: 3.13 to 3.53", "8 W–W: 2.74 to 2.84", "16 W–W: 2.77 to 2.86", "8 W–Sb: 2.80 to 2.87", "4 more sets", "12 W–W: 3.18 to 3.03", "4 W–Sb: 3.18 to 3.03", "8 W–W: 3.23 to 3.06"], "structure": {"cell_ang": [[0.0, 6.056, 0.0], [6.056, 0.0, 0.0], [0.0, 0.0, -7.313]], "atoms_ang": ["W 1.529 4.527 -5.421", "W 4.527 1.529 -5.421", "W 0.000 0.000 -3.656", "W 1.529 1.529 -1.892", "W 3.028 0.000 0.000", "W 0.000 3.028 0.000", "W 1.529 1.529 -5.421", "W 3.028 3.028 -3.656", "W 4.527 1.529 -1.892", "W 1.529 4.527 -1.892", "W 3.028 3.028 0.000", "W 4.527 4.527 -5.421", "W 0.000 3.028 -3.656", "W 3.028 0.000 -3.656", "W 4.527 4.527 -1.892", "Sb 0.000 0.000 0.000"]}}, "run_times": ["r²SCAN relaxation of the crystal, in VASP, 2 runs (1 atoms): 32 to 237 s each on 16 vCPUs (AMD EPYC).", "r²SCAN relaxations of the crystal with its guest, in VASP (16 atoms): 991 s on 32 vCPUs (AMD EPYC).", "r²SCAN relaxations along the path, in VASP, 3 runs (16 atoms): 1,442 to 1,893 s each on 32 vCPUs (AMD EPYC, Intel Xeon).", "r²SCAN relaxations along the path, in VASP, 2 runs (1 atoms): 268 to 558 s each on 16 vCPUs (AMD EPYC, Intel Xeon).", "r²SCAN phonons and stiffness of the unstrained crystal, in VASP (32 atoms): 3,227 s on 32 vCPUs (AMD EPYC).", "r²SCAN phonons and stiffness of the strained crystal, in VASP (32 atoms): 3,021 s on 32 vCPUs (AMD EPYC).", "r²SCAN single point at the peak, and a trial of moments, in VASP (16 atoms): 3,103 s on 32 vCPUs (AMD EPYC).", "PBEsol relaxation of the crystal, in VASP (16 atoms): 548 s on 32 vCPUs (AMD EPYC).", "PBEsol relaxations along the path, in VASP, 4 runs (16 atoms): 1,306 to 1,647 s each on 32 vCPUs (AMD EPYC, Intel Xeon).", "PBEsol relaxation of the crystal, in VASP (1 atoms): 34 s on 16 vCPUs (Intel Xeon).", "PBEsol relaxations along the path, in VASP (1 atoms): 265 s on 16 vCPUs (AMD EPYC).", "RPBE relaxation of the crystal, in VASP (16 atoms): 269 s on 32 vCPUs (Intel Xeon).", "RPBE relaxations along the path, in VASP, 4 runs (16 atoms): 1,297 to 1,964 s each on 32 vCPUs (AMD EPYC).", "RPBE relaxation of the crystal, in VASP (1 atoms): 74 s on 16 vCPUs (AMD EPYC).", "RPBE relaxations along the path, in VASP (1 atoms): 141 s on 16 vCPUs (Intel Xeon)."]}